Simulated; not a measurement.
{"formula": "Mg2Ni7P4", "space_group": "Pmn2_1", "property": "orbital make-up of the electronic states", "method": {"name": "r²SCAN, with Löwdin's projections of the states", "program": "our DFT code", "known_error": "In our tests on 61 crystals, our DFT code and VASP agreed within 0.05 eV on a centre and 1 point on a share nine times in ten, but another choice of orbitals often changes a share by 10 to 60% of itself, and typically moves a centre by 0.1 eV, or by 0.3 for an early metal's d and 0.7 for a metal's p."}, "notes": ["Our DFT code projects the states on free atoms' orbitals, made orthogonal by Löwdin's method, and our own script averages over energy, so counts and shares are approximate.", "A shell's centre is the mean energy of the middle 80% of its filled states, over all its element's atoms, and its marks are the means around their 10% and 90% points. Its count includes its share of the bonds, so a formally empty shell has one too.", "Energies are from the Fermi level, and states are counted down to −12 eV, or −17 for P 3p. A shell may have gaps between its marks, so its centre is a mean and needn't be a level. Weight in a distant band can pull a mark far out, and the centre too.", "Densities of states are of both spins, and are converged to about 5%, except beside narrow peaks and in dips. Those at the Fermi level are averaged over about 0.1 eV, so beside a steep edge they take in its tail.", "The rest of the states lies in shells that aren't named, such as most elements' outer s, or in no orbital, as between the atoms. Most metals' empty p shells aren't projected on, so their neighbours' counts and shares take in part of that weight."], "structure": {"cell": {"a": 3.536, "b": 8.981, "c": 10.135}, "sites": [["Mg", "2a", 0, 0.049, 0], ["Mg", "2a", 0, 0.4361, 0.2113], ["Ni", "2a", 0, 0.0792, 0.6825], ["Ni", "2a", 0, 0.193, 0.424], ["Ni", "2a", 0, 0.4023, 0.9179], ["Ni", "2a", 0, 0.4453, 0.5291], ["Ni", "2a", 0, 0.7517, 0.0939], ["Ni", "2a", 0, 0.7845, 0.337], ["Ni", "2a", 0, 0.8069, 0.7325], ["P", "2a", 0, 0.0239, 0.2779], ["P", "2a", 0, 0.3209, 0.7156], ["P", "2a", 0, 0.6501, 0.9003], ["P", "2a", 0, 0.6935, 0.5392]], "relaxed_in": "r²SCAN", "starting_structure": "a guess, made by putting other elements into another crystal's structure, and relaxing or resizing it with learned potentials"}, "values": {"filled_shells": {"Ni 3d": {"electrons_per_atom": 8.9, "centre_eV": -2.57, "lower_mark_eV": -4.7, "upper_mark_eV": -1.1}, "P 3p": {"electrons_per_atom": 4.1, "centre_eV": -5.35, "lower_mark_eV": -7.5, "upper_mark_eV": -1.6}}, "states_at_the_fermi_level_per_eV_per_atom": 0.5, "mean_states_per_eV_per_atom_in_ranges_from_the_fermi_level": {"−1.5 to 0 eV": 0.65, "−0.3 to 0 eV": 0.43, "0 to 0.3 eV": 0.5, "0 to 1.5 eV": 0.37}, "shares_at_the_fermi_level_percent": {"Ni 3d": 62, "P 3p": 25, "the rest": 12}, "states_at_the_fermi_level_per_eV_per_atom_of_its_element": {"Ni 3d": 0.58, "P 3p": 0.41}}, "ground_state": {"method": "r²SCAN", "program": "our DFT code", "energy_above_hull_meV_per_atom": 0, "magnetic_order": "none"}, "notes_on_the_results": {"notes": ["Within 1.5 eV of the Fermi level the density of states, per eV and atom and averaged over about 0.1 eV, is highest (1.33) at the lower end of that range. Within 1.5 eV of the Fermi level it is lowest (0.21) at +1.40 eV."]}, "run_times": {"this_property": ["Our DFT code, r²SCAN single point with density of states (26 atoms, 160 k-points, 1,064-point k-mesh for the density of states): 6.6 min on 16 vCPUs (Intel Xeon)."]}}